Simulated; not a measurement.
{"material": "R-3m CuGaO₂(01-12) on Fd-3m ZnGa₂O₄(100)", "family": "junctions of semiconductors and insulators", "design": {"substrate": "ZnGa2O4", "film": "CuGaO2", "fit": 1}, "method": "One abrupt interface between two stoichiometric slabs in vacuum, at 0 K, with the film strained to the substrate. Indices are on the axes of each space group's standard setting. Each crystal was relaxed beforehand in r²SCAN+rVV10 in VASP. The learned potential PET-MAD ranked its faces and endings, and with D3 chose the arrangement, and but for magnetic metals and some other magnets set the film's thinning and inner displacements and each slab's far face, which DFT holds as they are. r²SCAN+rVV10 in our DFT code (PAW, 480 eV, dipole correction) relaxed up to 6 Å on each side of the interface, and the same atoms of each slab alone, for up to three pairs of endings. The values are those of the pair with the highest work of separation less the cost of its two cuts, which is the potential's less what the bare slabs gain in DFT. Band edges are those of the unstrained bulk crystals in HSE06, plus any spin–orbit shift from r²SCAN in VASP, lined up by the atoms' potentials in each slab's middle, and followed to the interface along any field there.", "check_against_measurements": {"summary": "The valence offsets were compared with published measurements on 103 pairs, whatever face was measured, and the conduction offsets on 40, many of them derived from measured gaps. They were 0.91 and 0.93 eV off (root mean square). Half of the valence offsets were within 0.38 eV, but 19 missed by over 1 eV, and the worst by 3.9 eV. Sorted afterwards, those with a face that is said to be made neutral by a partly filled plane, or with a warning of a field, did no better than predicting no change, and those with a gap of over 6 eV were about 1.2 eV off. The work and the dipole are unchecked. About a fifth of the library was added after this comparison: most of its magnets, ordered alloys and semimetals, every crystal of over 24 atoms, and those with Pr, Nd or a noble gas.", "properties": {"valence offset": {"bar": "missed, with a mean error in a change of 0.92 eV, against a bar of 0.35 and 1.76 for predicting no change", "least_change_taken_as_resolved": "0.95 eV"}, "conduction offset": {"bar": "missed, with a mean error in a change of 0.70 eV, against a bar of 0.35 and 1.42 for predicting no change", "least_change_taken_as_resolved": "0.95 eV"}}}, "known_limit": "Our DFT code often warns that a k-mesh, which is shifted off Γ, lacks the crystal's symmetry. For 107 bulk crystals with that warning, the HSE06 gaps were within 0.1 eV of VASP's. Its effect on the slabs is untested.", "warnings": ["Nothing tests how far the two crystals would react in time, or whether this interface could be grown. Other faces, endings or oxygen contents can give very different values."], "caution": "Some of these results are doubtful; see the notes after them.", "substrate": {"formula": "ZnGa2O4", "space_group": "Fd-3m", "lattice_lengths_A": [8.322, 8.322, 8.322], "face": "(100)", "cells_in_the_ending": 1, "outer_planes_before_relaxing": "GaO₂, Zn at 1.1 Å, Ga₂O₄ at 2.2 Å (the cut goes through a plane of Ga₂O₄, and leaves it partly filled, with GaO₂)", "on_the_relaxed_bare_face": "each element's outermost atom lies at a depth of 0.0 Å for O, 0.4 Å for Ga and 1.0 Å for Zn", "hse06_gap_eV": 4.42, "r2scan_rvv10_gap_without_spin_orbit_coupling_eV": 3.2, "spin_orbit_coupling_included": true, "bare_ionisation_energy_eV": 9.75, "bare_electron_affinity_eV": 5.33}, "film": {"formula": "CuGaO2", "space_group": "R-3m", "lattice_lengths_A": [2.96, 2.96, 17.18], "face": "(01-12)", "cells_in_the_ending": 1, "outer_planes_before_relaxing": "O, CuGa at 0.5 Å, O at 1.1 Å, O at 2.5 Å", "on_the_relaxed_bare_face": "each element's outermost atom lies at a depth of 0.0 Å for O, 0.6 Å for Cu and 0.6 Å for Ga", "note": "The lattice lengths are the unstrained crystal's, and the bare levels the strained film's.", "hse06_gap_eV": 2.44, "r2scan_rvv10_gap_without_spin_orbit_coupling_eV": 1.27, "spin_orbit_coupling_included": true, "bare_ionisation_energy_eV": 6.03, "bare_electron_affinity_eV": 3.59}, "fit": "2 cells of CuGaO₂(01-12) on 1 of ZnGa₂O₄(100), with [01-1-1] along [011], in 34.6 Å² and 135 atoms; the film is strained by −0.6% and −1.5% in the plane and +1.3% along its normal", "values": {"valence_offset_eV": 3.48, "conduction_offset_eV": 1.5, "work_of_separation_J_per_m2": 1.6, "shortest_distance_across_A": 1.91, "interface_dipole_eV": -0.24, "alignment": "staggered (type II), with the lower conduction edge in ZnGa₂O₄ and the higher valence edge in CuGaO₂"}, "standard_errors": {"work_of_separation_J_per_m2": 0.01, "valence_offset_eV": 0.2, "conduction_offset_eV": 0.2, "interface_dipole_eV": 0.41, "shortest_distance_across_A": 0.02}, "definitions": {"valence_offset_eV": "The film's valence edge less the substrate's.", "conduction_offset_eV": "The film's conduction edge less the substrate's.", "work_of_separation_J_per_m2": "The energy to part the interface into two relaxed slabs, with the film still strained.", "shortest_distance_across_A": "The shortest distance between an atom of the substrate and one of the film.", "interface_dipole_eV": "How far joining raises the film's levels against the substrate's, from where a common vacuum level puts them.", "standard_errors": "Rough allowances for tied endings, a field in a slab, charge in r²SCAN's bands or a semimetal's gap on the k-mesh. They aren't statistical, and leave out the method's own error."}, "search": ["the learned potential PET-MAD, with D3's dispersion, relaxed 56 placings of 2 pairs of endings, and has a work of separation of 1.81 J/m² for this one", "ZnGa₂O₄ ends, before relaxing and in one cell of its face, in GaO₂, Zn at 1.1 Å, Ga₂O₄ at 2.2 Å (the cut goes through a plane of Ga₂O₄, and leaves it partly filled, with GaO₂)", "CuGaO₂ ends, before relaxing and in one cell of its face, in O, CuGa at 0.5 Å, O at 1.1 Å, O at 2.5 Å"], "other_endings": ["in the same DFT with ZnGa₂O₄ ending in another arrangement of the same planes, which ranks 0.01 J/m² behind: valence offset +3.49 eV, conduction offset +1.51 eV, dipole +0.47 eV and work of separation 1.58 J/m², with a bare ionisation energy of 9.06 eV for ZnGa₂O₄ and Ga–O nearest across (its joined cell's furthest atom, of O, moved 2.69 Å; less sure, for a field in a slab, charge in r²SCAN's own bands, a rearranged joined cell and the start of a reaction or of mixing)", "another pair of endings ties with the first, in this ranking or in the potential's alone, so its values could have come first"], "bonding": "shortest distance across 1.91 Å (O–Ga, the film's atom first); contacts within 1.17 times their covalent radii and 0.7 Å of both atoms' shortest: O–Ga 2.9 per nm² at 1.91 Å, Ga–O 5.8 per nm² at 1.99 Å", "structure": {"cell_A": [[5.885, 0.0, 0.0], [0.0, 5.885, 0.0], [0.0, 0.0, 56.0]], "symbols": "O O Ga Zn O O Ga Ga O O Zn O O Ga Ga O O Zn O O Ga Ga O O Zn O O Ga Ga O O Zn O O Ga Ga O O Zn O O Ga Ga O O Zn O O Ga Ga O O Zn O O Ga Ga O O Zn Ga O O O Cu Ga O O Cu Ga O O Cu Ga O O Cu Ga O O Cu Ga O O Cu Ga O O Cu Ga O O Cu Ga O O Cu Ga O O Cu Ga O O Cu Ga O O Cu Ga O O Cu Ga O O Cu Ga O O Cu Ga O O Cu Ga O O Cu Ga O O Cu Ga O", "substrate_atoms": 63, "positions_from_the_learned_potential_A": [[4.22, 3.88, 7.34], [1.43, 2.68, 7.33], [5.84, 3.44, 7.69], [2.92, 3.0, 8.38], [5.83, 1.24, 9.48], [0.06, 4.54, 9.43], [4.43, 5.83, 9.63], [1.42, 0.06, 9.69], [2.9, 4.62, 9.69], [2.95, 1.31, 9.61], [0.01, 2.87, 10.61], [1.61, 0.03, 11.62], [4.27, 5.87, 11.59], [2.96, 1.48, 11.64], [2.93, 4.42, 11.66], [4.28, 2.95, 11.74], [1.61, 2.94, 11.74], [5.87, 0.0, 12.73], [2.94, 4.28, 13.64], [2.94, 1.61, 13.64], [1.47, 2.94, 13.73], [4.41, 2.94, 13.73], [-0.0, 1.61, 13.83], [-0.0, 4.28, 13.83], [2.94, -0.0, 14.77], [4.55, 2.94, 15.72], [1.34, 2.94, 15.72], [-0.0, 4.41, 15.81], [-0.0, 1.47, 15.81], [1.34, -0.0, 15.91], [4.55, -0.0, 15.91], [2.94, 2.94, 16.85], [-0.0, 1.34, 17.8], [-0.0, 4.55, 17.8], [4.41, -0.0, 17.89], [1.47, -0.0, 17.89], [2.94, 4.55, 17.99], [2.94, 1.34, 17.99], [0.0, 2.94, 18.93], [1.61, -0.0, 19.88], [4.28, -0.0, 19.88], [2.94, 1.47, 19.98], [2.94, 4.41, 19.98], [4.28, 2.94, 20.07], [1.61, 2.94, 20.07], [0.0, 0.0, 20.95], [2.94, 4.27, 21.99], [2.94, 1.61, 21.99], [1.47, 2.94, 22.04], [4.41, 2.94, 22.02], [0.02, 1.61, 22.12], [0.02, 4.28, 22.12], [3.03, 5.88, 23.07], [4.55, 2.94, 24.06], [1.25, 2.94, 24.14], [5.83, 4.44, 24.04], [5.83, 1.45, 24.04], [1.33, 0.0, 24.33], [4.64, 0.0, 24.22], [2.93, 2.94, 25.27], [2.22, 5.88, 25.98], [3.13, 4.41, 26.43], [3.13, 1.47, 26.43], [3.27, 5.88, 48.67], [5.01, 5.88, 48.06], [2.27, 4.41, 48.05], [0.93, 2.94, 47.64], [2.57, 4.41, 46.13], [4.32, 4.41, 45.6], [1.36, 5.88, 45.66], [0.19, 4.41, 45.09], [1.89, 5.88, 43.72], [3.64, 5.88, 43.16], [0.7, 4.41, 43.17], [5.39, 2.95, 42.62], [1.17, 4.41, 41.23], [2.92, 4.41, 40.68], [5.86, 5.88, 40.68], [4.67, 4.42, 40.13], [0.45, 5.88, 38.74], [2.2, 5.88, 38.19], [5.14, 4.41, 38.19], [3.95, 2.95, 37.64], [5.61, 4.41, 36.25], [1.48, 4.41, 35.7], [4.42, 5.88, 35.7], [3.23, 4.42, 35.16], [4.89, 5.88, 33.76], [0.75, 5.88, 33.21], [3.7, 4.41, 33.22], [2.51, 2.94, 32.69], [4.21, 4.42, 31.32], [0.07, 4.41, 30.73], [3.02, 5.88, 30.71], [1.83, 4.42, 30.21], [3.52, 5.88, 28.82], [5.3, 5.88, 28.28], [2.34, 4.35, 28.23], [1.15, 2.94, 27.78], [3.27, 2.94, 48.67], [5.01, 2.94, 48.06], [2.27, 1.47, 48.05], [0.93, 5.88, 47.64], [2.57, 1.47, 46.13], [4.32, 1.46, 45.6], [1.36, 2.94, 45.66], [0.19, 1.47, 45.09], [1.89, 2.94, 43.72], [3.64, 2.94, 43.16], [0.7, 1.47, 43.17], [5.39, 0.01, 42.62], [1.17, 1.46, 41.23], [2.92, 1.47, 40.68], [5.86, 2.94, 40.68], [4.67, 1.48, 40.13], [0.45, 2.94, 38.74], [2.2, 2.94, 38.19], [5.14, 1.47, 38.19], [3.95, 0.01, 37.64], [5.61, 1.46, 36.25], [1.48, 1.47, 35.7], [4.42, 2.94, 35.7], [3.23, 1.48, 35.16], [4.89, 2.94, 33.76], [0.75, 2.94, 33.21], [3.7, 1.47, 33.22], [2.51, 5.88, 32.69], [4.21, 1.47, 31.32], [0.07, 1.46, 30.73], [3.01, 2.94, 30.74], [1.83, 1.46, 30.21], [3.57, 2.94, 28.89], [5.36, 2.94, 28.46], [2.34, 1.53, 28.23], [1.16, 5.88, 27.59]], "relaxed_positions_A": [[4.22, 3.88, 7.34], [1.43, 2.68, 7.33], [5.84, 3.44, 7.69], [2.92, 3.0, 8.38], [5.83, 1.24, 9.48], [0.06, 4.54, 9.43], [4.43, 5.83, 9.63], [1.42, 0.06, 9.69], [2.9, 4.62, 9.69], [2.95, 1.31, 9.61], [0.01, 2.87, 10.61], [1.61, 0.03, 11.62], [4.27, 5.87, 11.59], [2.96, 1.48, 11.64], [2.93, 4.42, 11.66], [4.28, 2.95, 11.74], [1.61, 2.94, 11.74], [5.87, 0.0, 12.73], [2.94, 4.28, 13.64], [2.94, 1.61, 13.64], [1.47, 2.94, 13.73], [4.41, 2.94, 13.73], [0.0, 1.61, 13.83], [0.0, 4.28, 13.83], [2.94, 0.0, 14.77], [4.55, 2.94, 15.72], [1.34, 2.94, 15.72], [0.0, 4.41, 15.81], [0.0, 1.47, 15.81], [1.34, 0.0, 15.91], [4.55, 0.0, 15.91], [2.94, 2.94, 16.85], [0.0, 1.34, 17.8], [0.0, 4.55, 17.8], [4.41, 0.0, 17.89], [1.47, 0.0, 17.89], [2.94, 4.55, 17.99], [2.94, 1.34, 17.99], [0.0, 2.94, 18.93], [1.61, 0.0, 19.88], [4.28, 0.0, 19.88], [2.94, 1.47, 19.98], [2.94, 4.41, 19.98], [4.28, 2.94, 20.07], [1.61, 2.94, 20.07], [0.0, -0.0, 20.99], [2.93, 4.28, 21.97], [2.93, 1.61, 21.97], [1.47, 2.94, 22.06], [4.41, 2.94, 22.04], [0.01, 1.61, 22.12], [0.01, 4.27, 22.12], [3.0, 5.88, 23.09], [4.54, 2.94, 24.04], [1.25, 2.94, 24.11], [5.82, 4.44, 24.06], [5.82, 1.45, 24.06], [1.32, -0.0, 24.33], [4.63, -0.0, 24.19], [2.92, 2.94, 25.29], [2.21, 5.88, 26.0], [3.14, 4.42, 26.42], [3.14, 1.46, 26.42], [3.3, 5.88, 48.69], [5.04, 5.88, 48.08], [2.3, 4.41, 48.06], [0.96, 2.94, 47.65], [2.6, 4.41, 46.15], [4.35, 4.41, 45.61], [1.39, 5.88, 45.67], [0.22, 4.41, 45.1], [1.92, 5.88, 43.73], [3.67, 5.88, 43.18], [0.73, 4.41, 43.18], [5.42, 2.95, 42.63], [1.2, 4.41, 41.24], [2.95, 4.41, 40.69], [5.89, 5.88, 40.69], [4.7, 4.42, 40.14], [0.48, 5.88, 38.75], [2.23, 5.88, 38.2], [5.17, 4.41, 38.2], [3.98, 2.95, 37.66], [5.64, 4.41, 36.27], [1.51, 4.41, 35.71], [4.45, 5.88, 35.72], [3.26, 4.42, 35.17], [4.92, 5.88, 33.78], [0.78, 5.88, 33.23], [3.73, 4.41, 33.23], [2.53, 2.94, 32.68], [4.24, 4.41, 31.32], [0.1, 4.42, 30.75], [3.05, 5.88, 30.73], [1.86, 4.42, 30.2], [3.56, 5.88, 28.83], [5.33, 5.88, 28.27], [2.38, 4.35, 28.25], [1.18, 2.94, 27.8], [3.3, 2.94, 48.69], [5.04, 2.94, 48.08], [2.3, 1.47, 48.06], [0.96, 5.88, 47.65], [2.6, 1.47, 46.15], [4.35, 1.46, 45.61], [1.39, 2.94, 45.67], [0.22, 1.47, 45.1], [1.92, 2.94, 43.73], [3.67, 2.94, 43.18], [0.73, 1.47, 43.18], [5.42, 0.01, 42.63], [1.2, 1.46, 41.24], [2.95, 1.47, 40.69], [5.89, 2.94, 40.69], [4.7, 1.48, 40.14], [0.48, 2.94, 38.75], [2.23, 2.94, 38.2], [5.17, 1.47, 38.2], [3.98, 0.01, 37.66], [5.64, 1.46, 36.27], [1.51, 1.47, 35.71], [4.45, 2.94, 35.72], [3.26, 1.48, 35.17], [4.92, 2.94, 33.78], [0.78, 2.94, 33.23], [3.73, 1.47, 33.23], [2.53, 5.88, 32.68], [4.24, 1.47, 31.32], [0.1, 1.46, 30.75], [3.04, 2.94, 30.76], [1.86, 1.46, 30.2], [3.6, 2.94, 28.89], [5.38, 2.94, 28.44], [2.38, 1.53, 28.25], [1.19, 5.88, 27.61]], "largest_force_eV_per_A": 0.016}, "notes_on_the_results": {"warnings": ["The slab of ZnGa₂O₄ carries a field, by which its levels are put 0.13 eV lower at the interface than in its middle. The values are less sure for that.", "ZnGa₂O₄'s bare levels, and so the dipole, are those of its partly filled plane, and may be far from a real surface's. So may the line-up, where the crystals hardly bond.", "In r²SCAN's narrower gaps the two crystals' bands overlap, so charge that passes between them may make the offsets too small."]}, "run_times": ["structure search with the learned potential PET-MAD and D3 (135 atoms): 535 s on 16 vCPUs (AMD EPYC).", "r²SCAN+rVV10 potentials and edges of a bulk crystal in our DFT code, 2 runs (4 to 14 atoms): 4 s each on 16 vCPUs (AMD EPYC).", "HSE06 band edges of a bulk crystal in our DFT code, 2 runs (4 to 14 atoms): 13 to 18 s each on 16 vCPUs (Intel Xeon).", "r²SCAN+rVV10 relaxation of a slab in our DFT code, 5 runs (63 to 135 atoms): 55 to 422 s each on 16 vCPUs (AMD EPYC, Intel Xeon).", "r²SCAN+rVV10 single point of a slab in our DFT code, 5 runs (63 to 135 atoms): 37 to 148 s each on 16 vCPUs (AMD EPYC)."]}